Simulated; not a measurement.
{"series": "The ideal strength of fluorite-type PtAl2 in shear on (0 0 1) along [1 1 0], by pressure", "what_changes": "the hydrostatic pressure", "about": "These values are gathered from the members' own records, and the series may have further members that aren't given here. A pair of members is compared in the methods that have both. The methods disagree on it if two put it in opposite orders, each by more than any stated margin, and it's otherwise too close to tell if one is within that margin. Signs are counted likewise. A percentage is null where the mean size is within the margin. Agreement between methods doesn't show that they're right.", "quantities": [{"quantity": "the peak stress, in GPa", "methods_and_checks": [{"for": ["-2 GPa", "4 GPa", "8 GPa"], "about": "The ideal strength is the first peak of the true stress against the engineering strain, along a path that keeps the cell's periodicity and the symmetry that the load leaves. It is an upper bound for a crystal with no defects, and real ones usually fail far below it. Each functional followed its own path in VASP 6.6.1 (a patched build). Values of this sort haven't been checked against measurements."}, {"for": ["0 GPa"], "about": "The ideal strength is the first peak of the true stress against the engineering strain, along a path that keeps the cell's periodicity and the symmetry that the load leaves. It is an upper bound for a crystal with no defects, and real ones usually fail far below it. Each functional followed its own path in VASP 6.6.1 (a patched build). On the cases calculated so far, the main method missed its check against published measurements, most of them taken from abstracts or at second hand: a crystal's lowest limit in shear differed from the stress at an indenter's first pop-in by 38% (1.9 GPa) at the median of 22 crystals, and was the higher in 12, and the order was right in 83% of the pairs whose measurements differ by over 30%."}], "members": [{"member": "-2 GPa", "note": "In r²SCAN the path becomes unstable at about 11.0% strain and 5.25 GPa, which is 31% of its highest stress, by a soft phonon at q = (0.5, 0.5, -0.5). Beyond that the crystal would leave this path. It may fail there, or turn into a less symmetric form that carries more, which wasn't followed.", "r2SCAN": 16.8, "PBEsol": 11.1, "RPBE": 12.7}, {"member": "0 GPa", "note": "In r²SCAN the path becomes unstable at about 10.3% strain and 4.99 GPa, which is 29% of its highest stress, by a soft phonon at q = (0.5, 0.5, -0.5). Beyond that the crystal would leave this path. It may fail there, or turn into a less symmetric form that carries more, which wasn't followed.", "r2SCAN": 17.1, "PBEsol": 9.31, "RPBE": 10.6}, {"member": "4 GPa", "note": "In r²SCAN the path becomes unstable at about 9.5% strain and 4.56 GPa, which is 37% of its highest stress, by a soft phonon at q = (0.5, 0.5, -0.5). Beyond that the crystal would leave this path. It may fail there, or turn into a less symmetric form that carries more, which wasn't followed.", "r2SCAN": 12.3, "PBEsol": 7.16, "RPBE": 7.4}, {"member": "8 GPa", "note": "In r²SCAN the path becomes unstable at about 8.7% strain and 4.2 GPa, which is 46% of its highest stress, by a soft phonon at q = (0.5, 0.5, -0.5). Beyond that the crystal would leave this path. It may fail there, or turn into a less symmetric form that carries more, which wasn't followed.", "r2SCAN": 9.13, "PBEsol": 5.96, "RPBE": 5.86}], "agreement": {"margin": 0.2, "all methods": {"on_each_member's_sign": {"agree": 4, "disagree": 0}, "on_each_pair's_order": {"agree": 5, "disagree": 1}}, "PBEsol against r2SCAN": {"on_each_member's_sign": {"agree": 4, "disagree": 0}, "on_each_pair's_order": {"agree": 5, "disagree": 1}, "mean_difference": -5.45, "mean_absolute_difference_as_percent_of_the_mean_size": 39.4, "mean_absolute_difference_in_changes_between_members_as_percent_of_their_mean_size": 50.8}, "RPBE against r2SCAN": {"on_each_member's_sign": {"agree": 4, "disagree": 0}, "on_each_pair's_order": {"agree": 5, "disagree": 1}, "mean_difference": -4.69, "mean_absolute_difference_as_percent_of_the_mean_size": 33.9, "mean_absolute_difference_in_changes_between_members_as_percent_of_their_mean_size": 36.9}}}, {"quantity": "the strain at the peak, in per cent", "methods_and_checks": [{"for": ["-2 GPa", "4 GPa", "8 GPa"], "about": "The ideal strength is the first peak of the true stress against the engineering strain, along a path that keeps the cell's periodicity and the symmetry that the load leaves. It is an upper bound for a crystal with no defects, and real ones usually fail far below it. Each functional followed its own path in VASP 6.6.1 (a patched build). Values of this sort haven't been checked against measurements."}, {"for": ["0 GPa"], "about": "The ideal strength is the first peak of the true stress against the engineering strain, along a path that keeps the cell's periodicity and the symmetry that the load leaves. It is an upper bound for a crystal with no defects, and real ones usually fail far below it. Each functional followed its own path in VASP 6.6.1 (a patched build). On the cases calculated so far, the main method missed its check against published measurements, most of them taken from abstracts or at second hand: a crystal's lowest limit in shear differed from the stress at an indenter's first pop-in by 38% (1.9 GPa) at the median of 22 crystals, and was the higher in 12, and the order was right in 83% of the pairs whose measurements differ by over 30%."}], "members": [{"member": "-2 GPa", "note": "In r²SCAN the path becomes unstable at about 11.0% strain and 5.25 GPa, which is 31% of its highest stress, by a soft phonon at q = (0.5, 0.5, -0.5). Beyond that the crystal would leave this path. It may fail there, or turn into a less symmetric form that carries more, which wasn't followed.", "r2SCAN": 42.0, "PBEsol": 35.9, "RPBE": 42.0}, {"member": "0 GPa", "note": "In r²SCAN the path becomes unstable at about 10.3% strain and 4.99 GPa, which is 29% of its highest stress, by a soft phonon at q = (0.5, 0.5, -0.5). Beyond that the crystal would leave this path. It may fail there, or turn into a less symmetric form that carries more, which wasn't followed.", "r2SCAN": 42.0, "PBEsol": 33.2, "RPBE": 35.9}, {"member": "4 GPa", "note": "In r²SCAN the path becomes unstable at about 9.5% strain and 4.56 GPa, which is 37% of its highest stress, by a soft phonon at q = (0.5, 0.5, -0.5). Beyond that the crystal would leave this path. It may fail there, or turn into a less symmetric form that carries more, which wasn't followed.", "r2SCAN": 35.0, "PBEsol": 26.9, "RPBE": 31.5}, {"member": "8 GPa", "note": "In r²SCAN the path becomes unstable at about 8.7% strain and 4.2 GPa, which is 46% of its highest stress, by a soft phonon at q = (0.5, 0.5, -0.5). Beyond that the crystal would leave this path. It may fail there, or turn into a less symmetric form that carries more, which wasn't followed.", "r2SCAN": 31.5, "PBEsol": 21.0, "RPBE": 24.5}], "agreement": {"margin": 2.0, "all methods": {"on_each_member's_sign": {"agree": 4, "disagree": 0}, "on_each_pair's_order": {"agree": 5, "disagree": 0, "too_close_to_tell": 1}}, "PBEsol against r2SCAN": {"on_each_member's_sign": {"agree": 4, "disagree": 0}, "on_each_pair's_order": {"agree": 5, "disagree": 0, "too_close_to_tell": 1}, "mean_difference": -8.38, "mean_absolute_difference_as_percent_of_the_mean_size": 22.3, "mean_absolute_difference_in_changes_between_members_as_percent_of_their_mean_size": 36.1}, "RPBE against r2SCAN": {"on_each_member's_sign": {"agree": 4, "disagree": 0}, "on_each_pair's_order": {"agree": 5, "disagree": 0, "too_close_to_tell": 1}, "mean_difference": -4.15, "mean_absolute_difference_as_percent_of_the_mean_size": 11.0, "mean_absolute_difference_in_changes_between_members_as_percent_of_their_mean_size": 61.3}}}]}